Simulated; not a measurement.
{"series": "On bare CaO(100), a reagent converts the oxide: one Ca atom leaves with CH₃ ligands, and the rest of the reagent stays", "what_changes": "the reagent", "about": "These values are gathered from the members' own records, and the series may have further members that aren't given here. A pair of members is compared in the methods that have both. The methods disagree on it if two put it in opposite orders, each by more than any stated margin, and it's otherwise too close to tell if one is within that margin. Signs are counted likewise. A percentage is null where the mean size is within the margin. Agreement between methods doesn't show that they're right.", "quantities": [{"quantity": "the energy of the conversion, in eV", "methods_and_checks": ["A model of a step in thermal atomic layer etching. Materials and reagents are varied systematically, so this pair needn't be a known or workable etch. Each value is the energy of its equation's right side less the left, so a large positive one is a very unfavourable step. What isn't in square brackets is a gas. Each gas is the one written molecule, though some would condense or form dimers, as those of Al and Ga do strongly. A conversion counts from the free reagent and the bare surface, so it includes the binding of all that stays. The merely adsorbed reagent may lie far lower, so a negative value doesn't show that the oxide is etched. Plane-wave PAW DFT, with no zero-point terms. Learned potentials proposed the structures, r²SCAN+rVV10 converged them, and any other method is a single point on those. RPBE has no dispersion term, so can put a state that dispersion binds, as it does a large adsorbed molecule, far too high. This sort of step hasn't been checked against measurements on surfaces. With two or more ligands on the atom, one search alone can miss a far lower form. "], "members": [{"member": "Al(CH₃)₃", "note": "[surface] + Al(CH₃)₃ → [converted surface, 1 CH₃] + Ca(CH₃)₂.", "r²SCAN+rVV10": 2.73, "HSE06-D3(BJ)": 2.69, "rev-vdW-DF2": 2.71, "RPBE": 2.69, "ωB97M-V": 2.7}, {"member": "B(CH₃)₃", "note": "[surface] + B(CH₃)₃ → [converted surface, 1 CH₃] + Ca(CH₃)₂.", "r²SCAN+rVV10": 4.68, "HSE06-D3(BJ)": 4.67, "rev-vdW-DF2": 4.43, "RPBE": 4.0, "ωB97M-V": 4.67}, {"member": "Ga(CH₃)₃", "note": "[surface] + Ga(CH₃)₃ → [converted surface, 1 CH₃] + Ca(CH₃)₂.", "r²SCAN+rVV10": 4.22, "HSE06-D3(BJ)": 4.24, "rev-vdW-DF2": 4.19, "RPBE": 4.22, "ωB97M-V": 4.26}], "agreement": {"margin": 0.03, "all methods but RPBE": {"on_each_member's_sign": {"agree": 3, "disagree": 0}, "on_each_pair's_order": {"agree": 3, "disagree": 0}}, "all methods": {"on_each_member's_sign": {"agree": 3, "disagree": 0}, "on_each_pair's_order": {"agree": 2, "disagree": 1}}, "HSE06-D3(BJ) against r²SCAN+rVV10": {"on_each_member's_sign": {"agree": 3, "disagree": 0}, "on_each_pair's_order": {"agree": 3, "disagree": 0}, "mean_difference": -0.01, "mean_absolute_difference_as_percent_of_the_mean_size": 0.6, "mean_absolute_difference_in_changes_between_members_as_percent_of_their_mean_size": 3.1}, "rev-vdW-DF2 against r²SCAN+rVV10": {"on_each_member's_sign": {"agree": 3, "disagree": 0}, "on_each_pair's_order": {"agree": 3, "disagree": 0}, "mean_difference": -0.1, "mean_absolute_difference_as_percent_of_the_mean_size": 2.6, "mean_absolute_difference_in_changes_between_members_as_percent_of_their_mean_size": 11.8}, "ωB97M-V against r²SCAN+rVV10": {"on_each_member's_sign": {"agree": 3, "disagree": 0}, "on_each_pair's_order": {"agree": 3, "disagree": 0}, "mean_difference": 0.0, "mean_absolute_difference_as_percent_of_the_mean_size": 0.7, "mean_absolute_difference_in_changes_between_members_as_percent_of_their_mean_size": 3.6}, "RPBE against r²SCAN+rVV10": {"on_each_member's_sign": {"agree": 3, "disagree": 0}, "on_each_pair's_order": {"agree": 2, "disagree": 1}, "mean_difference": -0.24, "mean_absolute_difference_as_percent_of_the_mean_size": 6.2, "mean_absolute_difference_in_changes_between_members_as_percent_of_their_mean_size": 34.9}}}]}